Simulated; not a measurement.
{"formula": "Tl3SbBr6", "space_group": "P4_2/m", "property": "a calculation that gave no result", "of": {"calculation": "the study of a defect", "settings": {"put": "vacancy", "on": "Br", "light": true}}, "method": {"name": "the study of a defect, for the crystal as relaxed in r²SCAN+rVV10", "program": "VASP 6.6.1"}, "notes": ["The remaining notes are on the crystal's structure and ground state.", "Without spin–orbit coupling, the gap in r²SCAN+rVV10 of a halide of Tl or Pb is typically about 10% too narrow.", "With spin–orbit coupling a gap in r²SCAN+rVV10 is usually too narrow, so it needn't be nearer the real one than the gap without."], "caution": "The crystal's structure or ground state is in some doubt; see the notes after the results.", "structure": {"cell": {"a": 9.213, "c": 7.619}, "sites": [["Tl", "2a", 0, 0, 0], ["Tl", "4j", 0.4121, 0.2313, 0], ["Sb", "2c", 0, 0.5, 0], ["Br", "4j", 0.2973, 0.5664, 0], ["Br", "8k", 0.0659, 0.2943, 0.2569]], "relaxed_in": "r²SCAN+rVV10", "starting_structure": "a guess, made by putting other elements into another crystal's structure, and relaxing or resizing it with learned potentials"}, "ground_state": {"method": "r²SCAN+rVV10", "program": "our DFT code", "energy_above_hull_meV_per_atom": 1, "magnetic_order": "none"}, "notes_on_the_results": {"notes": ["The perfect supercell didn't settle.", "The remaining notes are on the crystal's structure and ground state.", "Learned potentials relaxed some other structures of this formula and put them higher, and DFT didn't calculate them, so one may still be lower."]}, "run_times": {"this_calculation": ["Our DFT code, r²SCAN single point (20 atoms, 3×3×3 k-mesh): 11 s on 4 vCPUs (Intel Xeon).", "Our DFT code, r²SCAN single point (20 atoms, 72 k-points): 8 s on 16 vCPUs (Intel Xeon).", "Our DFT code, r²SCAN single point with band energies, 3 runs (20 atoms, 3×3×3 k-mesh): from 11 s (bands at 35 k-points) to 33 s (bands at 31 k-points) on 16 vCPUs (Intel Xeon), summing to 63 s.", "Our DFT code, r²SCAN single point with band energies (20 atoms, 36 k-points, bands at 4 k-points): 23 s on 4 vCPUs (Intel Xeon).", "Our DFT code, HSE06 single point with band energies (20 atoms, 3×3×3 k-mesh, bands at 6 k-points): 6.9 min on 32 vCPUs (Intel Xeon).", "Our DFT code, r²SCAN DFPT Γ-point phonons, permittivity and Born charges with their ground state (20 atoms, 24 k-points, 288-point k-mesh for the field's response in a reduced basis): 11 min on 16 vCPUs (AMD EPYC).", "pydefect, finite-size charge corrections, 2 runs: 2 s each on 4 vCPUs (Intel Xeon)."]}}